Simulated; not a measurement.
{"series": "Adsorption of TaCl5 on monoclinic HfO₂(-111)", "what_changes": "how the surface is ended", "about": "These values are gathered from the members' own records, and the series may have further members that aren't given here. A pair of members is compared in the methods that have both. The methods disagree on it if two put it in opposite orders, each by more than any stated margin, and it's otherwise too close to tell if one is within that margin. Signs are counted likewise. A percentage is null where the mean size is within the margin. Agreement between methods doesn't show that they're right.", "quantities": [{"quantity": "adsorption energy, in eV", "methods_and_checks": ["Plane-wave PAW DFT, with one adsorbate in a periodic slab's cell. A learned potential proposed the poses, r²SCAN+rVV10 relaxed the best, and the other functionals took its lowest structure, which they relaxed again on metals and left as it was elsewhere, so another form may be lower in them. Each value is for the lowest structure found in which the adsorbate stays whole, counted from the clean slab and the free adsorbate, and is negative for binding. A member that reacted in every start, or in effect in its lowest structure, is missing. Reactions weren't searched for and no barrier was calculated, so a member with no remark on a lower product may be only metastable too. Members can also differ in their cell, as each one's coverage shows, and unlike surfaces in their slab's thickness and in how fully they're ended."], "members": [{"member": "bare monoclinic HfO₂(-111)", "note": "0.8 per nm²; Ta bonded to the surface's O at 1.88 Å; its class is unchecked against measurements", "r²SCAN+rVV10": -3.5, "rev-vdW-DF2": -2.95, "RPBE-D3": -2.76, "HSE06-D3": -3.79, "ωB97M-V": -3.74}, {"member": "chlorinated monoclinic HfO₂(-111), with 2.3 terminal Cl and 6.9 bridging Cl per nm²", "note": "0.8 per nm²; Ta bonded to the surface's Cl at 2.77 Å; its class is unchecked against measurements", "r²SCAN+rVV10": -0.68, "rev-vdW-DF2": -0.57, "RPBE-D3": -0.53, "HSE06-D3": -0.94, "ωB97M-V": -0.8}, {"member": "fluorinated monoclinic HfO₂(-111), with 18.3 F per nm²", "note": "0.8 per nm²; Cl bonded to the surface's Hf at 2.46 Å, with 1 Ta–Cl bond much stretched, with 2 Hf–O and 3 Hf–F bonds of the slab opened; counted from a metastable form of the clean slab; its class is unchecked against measurements; its own record has a doubt", "r²SCAN+rVV10": -1.2, "rev-vdW-DF2": -1.01, "RPBE-D3": -1.05, "HSE06-D3": -1.39, "ωB97M-V": -1.36}, {"member": "hydroxylated monoclinic HfO₂(-111), with 2.3 terminal OH and 2.3 bridging OH per nm²", "note": "0.8 per nm²; Ta bonded to the surface's O at 1.87 Å, hydrogen-bonded, with 1 Hf–O and 1 O–H bonds of the slab opened; its class is unchecked against measurements", "r²SCAN+rVV10": -2.99, "rev-vdW-DF2": -2.53, "RPBE-D3": -2.43, "HSE06-D3": -3.3, "ωB97M-V": -3.19}, {"member": "hydroxylated monoclinic HfO₂(-111), with 2.3 terminal OH, 2.3 bridging OH and 2.3 H₂O per nm²", "note": "0.8 per nm²; Ta bonded to the surface's O at 1.86 Å, hydrogen-bonded, with 1 Hf–O and 1 O–H bonds of the slab opened; its class is unchecked against measurements", "r²SCAN+rVV10": -2.62, "rev-vdW-DF2": -2.18, "RPBE-D3": -2.05, "HSE06-D3": -2.91, "ωB97M-V": -2.78}], "agreement": {"margin": 0.05, "all methods": {"on_each_member's_sign": {"agree": 5, "disagree": 0}, "on_each_pair's_order": {"agree": 10, "disagree": 0}}, "rev-vdW-DF2 against r²SCAN+rVV10": {"on_each_member's_sign": {"agree": 5, "disagree": 0}, "on_each_pair's_order": {"agree": 10, "disagree": 0}, "mean_difference": 0.35, "mean_absolute_difference_as_percent_of_the_mean_size": 15.9, "mean_absolute_difference_in_changes_between_members_as_percent_of_their_mean_size": 15.5}, "RPBE-D3 against r²SCAN+rVV10": {"on_each_member's_sign": {"agree": 5, "disagree": 0}, "on_each_pair's_order": {"agree": 10, "disagree": 0}, "mean_difference": 0.434, "mean_absolute_difference_as_percent_of_the_mean_size": 19.7, "mean_absolute_difference_in_changes_between_members_as_percent_of_their_mean_size": 21.5}, "HSE06-D3 against r²SCAN+rVV10": {"on_each_member's_sign": {"agree": 5, "disagree": 0}, "on_each_pair's_order": {"agree": 10, "disagree": 0}, "mean_difference": -0.268, "mean_absolute_difference_as_percent_of_the_mean_size": 12.2, "mean_absolute_difference_in_changes_between_members_as_percent_of_their_mean_size": 3.6}, "ωB97M-V against r²SCAN+rVV10": {"on_each_member's_sign": {"agree": 5, "disagree": 0}, "on_each_pair's_order": {"agree": 10, "disagree": 0}, "mean_difference": -0.176, "mean_absolute_difference_as_percent_of_the_mean_size": 8.0, "mean_absolute_difference_in_changes_between_members_as_percent_of_their_mean_size": 3.8}}}]}